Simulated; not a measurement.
{"formula": "Eu3MnAlS7", "space_group": "P6_3", "property": "Bader charges", "method": {"name": "r²SCAN, with Bader's analysis of the density", "program": "our DFT code", "known_error": "In our tests on over 100 crystals, our DFT code's and VASP's mean charges of an element differed by 0.01 e in the median, and by about 0.3 e at most, in perchlorates, where our DFT code's match a calculation with all the electrons."}, "notes": ["Sites are numbered by element in the order of the structure's list, and are given only where an element's atoms differ by 0.05 e or more.", "A Bader charge is not an oxidation state: in a salt it's usually smaller, and in an alloy it also counts how the atoms share the space.", "Our own script averages the atoms' charges, and gives any maximum of the density on a bond between two like atoms of a non-metal or metalloid to those atoms.", "Electrons between the atoms, as in an electride, count as an atom's unless the density has a maximum there.", "The remaining notes are on the crystal's structure and ground state.", "r²SCAN can make the volume of a compound of divalent Eu 5% too small.", "r²SCAN can give a metal moments that are too large, or that the real one lacks, and can choose the wrong order."], "caution": "The crystal's structure or ground state is in some doubt; see the notes after the results.", "structure": {"cell": {"a": 10.039, "c": 6.198}, "sites": [["Eu", "6c", 0.1429, 0.3875, 0], ["Mn", "2a", 0, 0, 0.3183], ["Al", "2b", "1/3", "2/3", 0.4224], ["S", "2b", "1/3", "2/3", 0.7796], ["S", "6c", 0.0835, 0.2151, 0.5775], ["S", "6c", 0.1, 0.5848, 0.2789]], "relaxed_in": "r²SCAN", "starting_structure": "a guess, made by putting other elements into another crystal's structure, and relaxing or resizing it with learned potentials"}, "values": {"mean_charges_e": {"Eu": 1.73, "Mn": 1.32, "Al": 2.36, "S": -1.26}, "charges_of_unlike_sites_e": {"S1": -1.44, "S2": -1.07, "S3": -1.4}, "mean_basin_volumes_Å3": {"Eu": 18.7, "Mn": 9.7, "Al": 4.9, "S": 28.5}}, "ground_state": {"method": "r²SCAN", "program": "our DFT code", "energy_above_hull_meV_per_atom": 12, "magnetic_order": "ferromagnetic"}, "notes_on_the_results": {"notes": ["The remaining notes are on the crystal's structure and ground state.", "The Mn ions lie on a symmetry axis and, by a rough count from the net moment, may have their d level partly filled. Uniform strains that split it led to no clearly lower state, but no run started from a Jahn–Teller distortion that alternates from ion to ion. So r²SCAN could have missed a gap that needs such a distortion, or an order of the orbitals or charges.", "r²SCAN puts europium's filled 4f states too high, which often closes a gap, and then makes its magnetic order unreliable. In that functional the crystal's electrons nearly fill whole bands, so the real one may well be a semiconductor."]}, "run_times": {"this_property": ["Our DFT code, r²SCAN single point with Bader charges (24 atoms, 288 k-points, spin-polarised): 4.0 min on 16 vCPUs (Intel Xeon)."]}}